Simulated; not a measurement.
{"reaction": "RhHCl2 + SiH4 → RhH2Cl + SiH3Cl", "what": "Exchange of ligands in the gas: Cl on Rh changes places with H on the Si of SiH4.", "about": "One reaction of two uncharged molecules in the gas. The first is a precursor for atomic layer or chemical vapour deposition, a fragment of one or the product of its earlier exchanges, and the other a co-reactant, etchant, by-product or radical that it may meet. Such reactions run where doses overlap, and are only analogues of those on a surface. The reaction was listed by rule, so the same pair may react faster in another way, and its molecules may never have been made. Each is taken as a monomer, though some, such as BH3 and many of Al's, dimerise. Formulas show which atoms are joined, and no multiple bonds.", "method": {"program": "PySCF 2.15.1, in Gaussian basis sets with density fitting. Elements beyond Kr have scalar-relativistic core potentials, and lighter ones no relativity.", "search": "The learned potential OrbMol-v2 searched each molecule's shapes, conformers and spins. It sought the path from random guesses with the bonds half made, and by drawing the free molecules together, and followed each saddle down on both sides. Isomers of one complex are taken to interconvert freely.", "structures": "The lowest few forms of each molecule and the lowest path's saddles were relaxed in ωB97X-D3(BJ), in def2-TZVP with def2-SVP on C and H. So were that path's intermediates, and the reactants' complex and the deepest one where the potential binds them by over 34 kJ/mol, in one whole spin. That functional also gave the harmonic vibrations (by finite differences), the dipoles, the Mayer bond orders and the Hirshfeld charges, whose free atoms are spherical, spin-restricted Hartree–Fock ones.", "energies": "Single points on those structures in def2-TZVPD, with no counterpoise correction. ωB97M-V is the main method, and each molecule has the spin that is lowest in it. Open shells are unrestricted, and so is a singlet saddle, pair's complex or molecule with a partly filled d shell, where ωB97X-D3(BJ) finds that lower. Those states were tested for stability only in that functional, from which the others start. The d⁰ molecules of Cr, Ru and Os were tested too, unless a doubt says otherwise, but are taken as open shells only where all four functionals prefer that by 8 kJ/mol or more, since exact exchange favours it. Other singlet molecules are restricted and untested. r²SCAN has no exact exchange, and usually puts barriers too low. Spin–orbit coupling is left out, but for the levels of free O, OH and halogen atoms, which are from separate first-order PBE0 runs in our DFT code.", "CCSD(T)": "On restricted Hartree–Fock orbitals with a frozen core, in def2-TZVPP, plus MP2's change on going to def2-QZVPP. It isn't extrapolated to a complete basis. Transition metals' outer s and p shells, and the d shells of Ga to Br and In to I, are correlated in these valence bases with no counterpoise correction, which overbinds their saddles and complexes (by up to 26 kJ/mol, or 39%, in a few tests in MP2).", "thermal_terms": "Ideal gases at 1 bar, of rigid rotors with unscaled harmonic vibrations, each in one conformer. The entropy of modes under about 100 cm⁻¹ is damped by Grimme's formula. All the methods share these terms.", "rates": "Transition-state theory from the free reactants over each saddle, with Eckart's tunnelling. That is in series with their meeting, as hard spheres 5 Å across, and with the products' parting, by detailed balance with such a meeting (or for a single product, with its falling apart at kT/h). They're forward rates, in the limit of high pressure, with any complex in a steady state. An error of 10 kJ/mol changes one eightfold at 300 °C. The shared entropies' error can be tenfold too, and isn't in the spread."}, "known_errors": ["Against measurements on small molecules, ωB97M-V missed three of our five marks. Its reaction enthalpies are off by 7 kJ/mol on average (8%) in 27 cases with no transition metal, which passed, and by 20 (24%) in 14 with one, which missed. Its 16 rates of abstraction are off threefold on average, which passed. Its 12 other rates are off twentyfold, and their changes between like cases by 106%, which missed. The worst are its only two of transition metals: Ti(NMe2)4 with NH3 is ten million times too slow, for no known reason, and Fe(CO)4 with H2, which changes spin, 20,000 times too fast. Its 20 activation energies are off by 7 kJ/mol (42%), which missed. In that order CCSD(T), which lacks that Ti case, is off by 6%, 16%, elevenfold, eightfold and 21%. Four more cases have no calculated rate. Nearly all the rates are of silanes and germanes, and none is of Mo, W, Ru, Rh or Ir, nor of an exchange between centres, a silylation, an addition to an oxo or a transfer of O.", "In 47 random cases with a rate, most of them small, a separate search from other random starts gave one over ten times higher in 1 (2%), by 300,000 times, and over ten times lower in 2.", "DFT refines only the potential's lowest saddle for a stage, unless that fails. "], "molecules": {"RhHCl2": {"spin": "triplet", "other_spins_over_it_kJ_mol": {"singlet": {"ωB97M-V": 7.8, "PW6B95-D3(BJ)": 12.0, "PBE0-D3(BJ)": 18.5, "r²SCAN-D4": 26.8}}, "reacting_bonds": ["Rh–Cl 2.19 Å, order 1.07"], "charges_e": ["Rh +0.44"], "dipole_D": 0.22, "symmetry_number": 1}, "SiH4": {"spin": "singlet", "reacting_bonds": ["Si–H 1.48 Å, order 0.96"], "charges_e": ["Si +0.29"], "dipole_D": 0.0, "symmetry_number": 12}, "RhH2Cl": {"spin": "singlet", "reacting_bonds": ["Rh–H 1.50 Å, order 0.96"], "charges_e": ["Rh +0.34"], "dipole_D": 3.88, "symmetry_number": 1}, "SiH3Cl": {"spin": "singlet", "reacting_bonds": ["Si–Cl 2.05 Å, order 1.13"], "charges_e": ["Si +0.34"], "dipole_D": 1.34, "symmetry_number": 3}}, "reaction_enthalpy_at_298_K_kJ_mol": {"ωB97M-V": -64.3, "PW6B95-D3(BJ)": -53.1, "PBE0-D3(BJ)": -50.5, "r²SCAN-D4": -35.5, "CCSD(T)": -63.7, "range": "28.8 kJ/mol, 54% of their mean size", "signs": "agree"}, "of_which_zero_point_kJ_mol": 5.6, "reaction_entropy_at_298_K_J_mol_K": -0.2, "ωB97M-V_reaction_free_energy_at_1_bar_kJ_mol": {"100 °C": -64.6, "200 °C": -65.2, "300 °C": -65.7, "400 °C": -66.4}, "paths": [{"whole_spin": "singlet", "tries": 88, "path": "The lowest found, which DFT didn't confirm whole, so it has no rate. A lower one may exist.", "stages": [{"saddle_between": "an intermediate that of the reacting bonds has only the old Rh–Cl and the new Rh–H and the products' complex, by descents in DFT", "imaginary_mode_cm-1": "221i", "enthalpy_over_the_free_reactants_at_298_K_kJ_mol": {"ωB97M-V": -96.0, "PW6B95-D3(BJ)": -95.9, "PBE0-D3(BJ)": -103.0, "r²SCAN-D4": -104.9, "CCSD(T)": -111.8, "range": "15.9 kJ/mol, 16% of their mean size", "signs": "agree"}, "of_which_zero_point_kJ_mol": 9.2, "entropy_at_298_K_J_mol_K": -152.8, "parting": ["Rh–Cl 2.31 Å, order 0.67", "Si–H 2.24 Å, order 0.11"], "forming": ["Rh–H 1.49 Å, order 0.81", "Si–Cl 2.45 Å, order 0.49"], "other_bonds_between_the_two": ["Rh–Si 2.39 Å, order 0.71"], "charge_on_the_first_reactants_atoms_e": -0.11, "structure_Å": "Rh 0.00 0.00 0.00; Cl 1.85 1.10 0.84; Cl -1.56 -1.20 -1.04; H -0.05 -0.70 1.32; Si -0.15 2.37 0.23; H -1.11 0.45 0.89; H 0.50 3.46 0.97; H -1.60 2.52 0.54; H 0.07 2.46 -1.24"}]}, {"whole_spin": "triplet", "tries": 192, "path": "The lowest found. A lower one may exist.", "stages": [{"saddle_between": "the reactants' complex and the products' complex, by descents in DFT", "imaginary_mode_cm-1": "338i", "enthalpy_over_the_free_reactants_at_298_K_kJ_mol": {"ωB97M-V": 66.3, "PW6B95-D3(BJ)": 57.0, "PBE0-D3(BJ)": 50.4, "r²SCAN-D4": 47.8, "CCSD(T)": 64.0, "range": "18.5 kJ/mol, 32% of their mean size", "signs": "agree"}, "of_which_zero_point_kJ_mol": 6.2, "entropy_at_298_K_J_mol_K": -150.6, "parting": ["Rh–Cl 2.42 Å, order 0.56", "Si–H 1.70 Å, order 0.49"], "forming": ["Rh–H 1.77 Å, order 0.43", "Si–Cl 2.41 Å, order 0.58"], "other_bonds_between_the_two": ["Rh–Si 2.41 Å, order 0.53", "Rh–H 1.94 Å, order 0.25"], "charge_on_the_first_reactants_atoms_e": -0.05, "spin_on_them": 1.71, "structure_Å": "Rh 0.00 0.00 0.00; Cl 1.92 0.71 1.28; Cl -1.95 -0.61 -0.82; H -0.31 -0.77 1.32; Si 2.21 -0.15 -0.94; H 0.99 1.04 -1.04; H 3.48 -0.68 -0.41; H 2.51 0.18 -2.36; H 1.17 -1.31 -0.83"}], "lowest_complexes_found": [{"what": "the reactants' complex", "enthalpy_over_the_free_reactants_at_298_K_kJ_mol": {"ωB97M-V": -29.9, "PW6B95-D3(BJ)": -31.5, "PBE0-D3(BJ)": -37.3, "r²SCAN-D4": -40.3, "range": "10.4 kJ/mol, 30% of their mean size", "signs": "agree"}, "entropy_at_298_K_J_mol_K": -137.5, "parting": ["Rh–Cl 2.24 Å, order 0.99", "Si–H 1.54 Å, order 0.74"], "forming": ["Rh–H 1.97 Å, order 0.22", "Si–Cl 3.55 Å, order 0.00"], "other_bonds_between_the_two": ["Rh–Si 2.60 Å, order 0.36", "Rh–H 2.19 Å, order 0.13"], "charge_on_the_first_reactants_atoms_e": -0.13, "spin_on_them": 1.87}]}], "rates": {"whole_spin": "triplet", "caution": "The singlet path has no rate, and may lie lower, so the real rate may be far higher than the one given.", "°C": [100, 200, 300, 400], "log10_rate_constant_cm3_per_molecule_and_s": {"ωB97M-V": [-23.5, -21.4, -19.9, -18.9], "PW6B95-D3(BJ)": [-22.2, -20.4, -19.1, -18.2], "PBE0-D3(BJ)": [-21.3, -19.6, -18.5, -17.7], "r²SCAN-D4": [-20.9, -19.3, -18.3, -17.5], "CCSD(T)": [-23.2, -21.1, -19.7, -18.7], "range": [2.6, 2.1, 1.6, 1.4]}, "ωB97M-V_log10_chance_per_collision": [-14.1, -12.1, -10.7, -9.7], "ωB97M-V_limited_at_300_°C_by": "a saddle", "ωB97M-V_tunnelling_factor_at_the_highest_saddle": [1.1, 1.0, 1.0, 1.0]}, "doubts": ["The singlet path has no rate, and may lie lower, so the real rate may be far higher than the one given.", "Some of these results are doubtful; see the notes after them."], "notes_on_the_results": {"doubts": ["CCSD(T) is unsure for RhHCl2, whose T1 diagnostic is 0.063.", "In DFT the singlet path stops at an intermediate, and the rest of the way wasn't followed, so a higher saddle may have been missed.", "In DFT a triplet complex of the two, or a descent from their saddle, relaxed to a form with a new H–H bond, which isn't listed. So the pair may lose H2 instead of giving these products.", "The rate is the triplet path's, which the products in their lowest spins can reach only by a change of spin. That crossing wasn't calculated, and can make it far slower, unless they can first form in that spin at little cost."]}, "run_times": ["search over shapes, conformers and spins, with the learned potential OrbMol-v2, 4 runs (4 to 5 atoms): 12 to 24 s each on 4 vCPUs (AMD EPYC, Intel Xeon).", "ωB97X-D3(BJ) relaxations and vibrations, and single points in four functionals, in PySCF, 2 runs (4 atoms): 436 to 741 s each on 16 vCPUs (AMD EPYC, Intel Xeon).", "ωB97X-D3(BJ) relaxations and vibrations, and single points in four functionals, in PySCF, 2 runs (5 atoms): 24 to 37 s each on 4 vCPUs (AMD EPYC).", "search for a reaction's path, with the learned potential OrbMol-v2, 3 runs (9 atoms): 110 to 229 s each on 16 vCPUs (AMD EPYC).", "ωB97X-D3(BJ) saddle search and vibrations, and single points in four functionals, in PySCF, 2 runs (9 atoms): 448 to 1,681 s each on 8 vCPUs (AMD EPYC).", "CCSD(T) in a triple-zeta basis, and MP2 in that and a quadruple-zeta one, in PySCF, 2 runs (4 to 9 atoms): 427 to 468 s each on 8 vCPUs (AMD EPYC).", "ωB97X-D3(BJ) relaxation of a complex, in PySCF (9 atoms): 1,494 s on 8 vCPUs (AMD EPYC).", "ωB97X-D3(BJ) relaxation of a complex, its vibrations, and single points in four functionals, in PySCF (9 atoms): 1,004 s on 8 vCPUs (AMD EPYC).", "CCSD(T) in a triple-zeta basis, and MP2 in that and a quadruple-zeta one, in PySCF (9 atoms): 2,759 s on 16 vCPUs (AMD EPYC).", "CCSD(T) in a triple-zeta basis, and MP2 in that and a quadruple-zeta one, in PySCF, 3 runs (4 to 5 atoms): 24 to 71 s each on 4 vCPUs (AMD EPYC)."]}